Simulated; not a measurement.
{"formula": "Rb2Se3O7", "space_group": "P-1", "property": "effective masses", "method": {"name": "r²SCAN without spin–orbit coupling or phonons, as the bare bands' conductivity masses, averaged over each edge's carriers at 300 K", "program": "The DFT code and BoltzTraP2 26.3.1"}, "notes": ["A carrier's mass is the harmonic mean over directions.", "The distance to the next band is the least at one k-point, among the states within 0.1 eV of the edge.", "A density-of-states mass gives the effective density of states at 300 K, and can lie under the conductivity mass where a band isn't parabolic.", "Coordinates of k are in the reciprocal axes of the conventional cell.", "The remaining notes are on the crystal's structure and ground state.", "The gap in r²SCAN is typically 20 to 30% too narrow, by our tests."], "caution": "Some of these results are doubtful; see the notes after them.", "structure": {"cell": {"a": 6.564, "b": 6.989, "c": 11.144, "alpha": 76.95, "beta": 74.26, "gamma": 72.25}, "sites": [["Rb", "2i", 0.0484, 0.3423, 0.3364], ["Rb", "2i", 0.3009, 0.385, 0.9356], ["Se", "2i", 0.1145, 0.8581, 0.2088], ["Se", "2i", 0.3761, 0.9409, 0.8189], ["Se", "2i", 0.4593, 0.2549, 0.5592], ["O", "2i", 0.05, 0.7066, 0.1385], ["O", "2i", 0.1331, 0.9043, 0.7942], ["O", "2i", 0.1997, 0.2906, 0.5574], ["O", "2i", 0.2959, 0.9628, 0.1028], ["O", "2i", 0.4566, 0.4003, 0.6585], ["O", "2i", 0.4808, 0.0108, 0.3412], ["O", "2i", 0.4884, 0.296, 0.1501]], "relaxed_in": "r²SCAN", "starting_structure": "a guess, made by putting other elements into another crystal's structure, and relaxing or resizing it with learned potentials"}, "values": {"electron_mass_mₑ": 11, "electron_masses_by_direction_mₑ": {"at 15° from the normal to the ac plane": 7.4, "at 14° from [111]": 9.5, "at 13° from [10−1]": 23}, "electron_density_of_states_mass_mₑ": 8.6, "effective_density_of_conduction_states_at_300_K_per_cm3": 6.3e+20, "conduction_bottom_at": "near k = (−0.15, 0.49, 0.32)", "distance_to_the_next_conduction_band_eV": 0.0, "hole_mass_mₑ": 9.2, "hole_masses_by_direction_mₑ": {"at 13° from [11−1]": 4.8, "at 22° from b": 13, "at 27° from the normal to the bc plane": 23}, "hole_density_of_states_mass_mₑ": 8.7, "effective_density_of_valence_states_at_300_K_per_cm3": 6.5e+20, "valence_top_at": "zone-boundary point k = (0, 0, 0.5)", "distance_to_the_next_valence_band_eV": 0.01}, "ground_state": {"method": "r²SCAN", "program": "dft", "energy_above_hull_meV_per_atom": 0, "magnetic_order": "none"}, "notes_on_the_results": {"notes": ["A check of the slopes at some points suggests that the interpolation makes the electrons about 13% too heavy."], "on_the_method": {"known_error": "We have no test on bands as narrow as its electrons' and holes', whose masses depend strongly on the functional, and whose real carriers often hop as small polarons."}}, "run_times": {"this_property": ["r²SCAN single point with band energies, 5 runs (24 atoms, 24 k-points): from 22 s (bands at 64 k-points) to 61 s (bands at 320 k-points) on 16 vCPUs (Intel Xeon), summing to 3.6 min.", "r²SCAN single point with band energies (24 atoms, 24 k-points, bands at 1 k-point): 23 s on 4 vCPUs (Intel Xeon).", "BoltzTraP2, band interpolation and Boltzmann transport (24 atoms, 9 bands, 367 irreducible k-points): 8 s on 4 vCPUs (AMD EPYC).", "Together these used 60 vCPU-minutes."]}}